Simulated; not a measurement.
{"title": "Diffusion of Zn through TiN, as an interstitial", "series": ["Guests in TiN, between the sites", "Zn in conducting nitrides, between the sites"], "method": "Plane-wave PAW DFT in our DFT code, in a neutral periodic cell of the ideal crystal, of fixed size, at 0 K, with no zero-point energy or spin–orbit coupling. The learned potential PET-OMat-S 1.0 proposed starting structures, and gives none of the values. r²SCAN relaxed them with quicker settings: a 2×2×2 k-mesh, a smearing of 0.2 eV, coarser grids, larger cores for a host's late metals, and plane waves that fade out around 390 eV. r²SCAN's energies are single points at those structures, on a 6×6×6 mesh (interpolated from a coarser one) with that cutoff at 510 eV and a search for lower electronic and magnetic states, and are extrapolated from a smearing of 0.1 eV to none. PBEsol, RPBE and optB86b-vdW gave single points on the coarse mesh, with spin only where r²SCAN has moments and with those structures stretched to each one's own lattice, and take r²SCAN's correction for the mesh.", "search": "The potential found 5 forms and tried 24 paths between them. r²SCAN then made 10 relaxations, screened the saddles that could matter by single points, and made 1 climbing-image elastic band, from bent starts. No saddle's vibrations were calculated. The search lets the guest push out a host atom that stays near, but adds no other defect to the ideal crystal. This is diffusion through the perfect lattice, while in a real film grain boundaries are often much faster.", "definitions": "The migration barrier is the highest saddle of the lowest path found on which the guest can travel without end, over the defect's lowest form. The highest saddle over the guest's own element is the solution energy plus the barrier. The guest comes from hexagonal close-packed Zn. A relaxation volume is by how much the defect would swell a free crystal, and directions are on the conventional cell's three axes.", "known_errors": "Interstitials' barriers in compounds haven't been checked against measurements. In tests, a final mesh 1.6 times as dense moved 9 barriers by 0.01 eV on average (0.4% of their size, and 0.03 eV at most), and 21 vacancies' formation energies by 0.03 eV on average (1.4% of their size, and 0.13 eV at most). Cells of twice the size moved 14 barriers by 0.09 eV on average (3.0% of their size, and 0.39 eV at most), and 12 vacancies' formation energies by 0.07 eV on average (2.3% of their size, and 0.29 eV at most). VASP in our DFT code's place moved 7 barriers by 0.01 eV on average (0.3% of their size, and 0.02 eV at most), and 4 vacancies' formation energies by 0.01 eV on average (0.3% of their size, and 0.02 eV at most). The search can miss a lower path or form. Of 53 routes that a test searched again, twice as hard and with other potentials, 4 ended with a saddle or a resting form over 0.1 eV lower, and 2 with one that much higher, by up to 23% of the barrier. ", "host": {"name": "TiN", "structure": "rock salt", "space_group": "Fm-3m (225)", "r²SCAN lattice constants, Å": [4.232, 4.232, 4.232], "r²SCAN bulk modulus, GPa": 296, "supercell": "128 sites, at least 11.97 Å from their images", "formation energy, eV per atom": {"r²SCAN": -1.95, "PBEsol": -1.93, "RPBE": -1.52, "optB86b-vdW": -1.94}, "r²SCAN mean Bader charges, e": {"Ti": 1.83, "N": -1.83}, "r²SCAN chemical potentials, in eV from the pure elements'": {"Ti-rich (where N vacancies cost nothing)": {"Ti": -0.89, "N": -3.01}, "N-rich (where Ti vacancies cost nothing)": {"Ti": -3.11, "N": -0.8}}}, "values": {"migration barrier, eV": {"r²SCAN": 1.31, "PBEsol": 1.35, "RPBE": 1.18, "optB86b-vdW": 1.27}, "solution energy, eV": {"r²SCAN": 9.28, "PBEsol": 9.19, "RPBE": 8.94, "optB86b-vdW": 9.14}, "highest saddle over the guest's own element, eV": {"r²SCAN": 10.59, "PBEsol": 10.55, "RPBE": 10.12, "optB86b-vdW": 10.4}, "directions": "That barrier is for travel in all three dimensions.", "agreement": "r²SCAN, PBEsol, RPBE and optB86b-vdW put the migration barrier from 1.18 to 1.35 eV, a spread of 13% of r²SCAN's value."}, "rates": {"about": "Each is log₁₀ of a rate in s⁻¹, as ν exp(−E/kT) with that functional's energy. ν is 4.7 THz, the frequency in a sine-shaped well of the limiting hop's r²SCAN height, length and mass. That leaves out the entropy and the number of equivalent hops, which can add two or more decades, and an error of 0.1 eV is 0.75 decades at 400 °C.", "one interstitial's passages over the highest saddle": {"100 °C": {"r²SCAN": -5.0, "PBEsol": -5.6, "RPBE": -3.3, "optB86b-vdW": -4.4}, "400 °C": {"r²SCAN": 2.9, "PBEsol": 2.5, "RPBE": 3.8, "optB86b-vdW": 3.2}, "800 °C": {"r²SCAN": 6.5, "PBEsol": 6.3, "RPBE": 7.1, "optB86b-vdW": 6.7}}}, "the lowest form, in r²SCAN": {"form": "The guest lies off the sites, 1.83 Å from the nearest.", "guest's nearest atoms' distances, Å": {"N": [1.9, 1.9, 1.9, 1.91], "Ti": [2.24, 2.24, 2.24, 2.24]}, "guest's Bader charge, e": 0.84, "guest's Bader volume, Å³": 7.4, "guest's moment, μB": 0.0, "relaxation volume, Å³": 19.0, "atoms around the guest (x y z from it, Å)": "N -1.10 1.10 1.10; N 1.10 1.10 -1.10; N 1.10 -1.10 1.10; N -1.10 -1.10 -1.10; Ti -1.30 1.29 -1.30; Ti 1.29 1.29 1.29; Ti 1.29 -1.30 -1.29; Ti -1.29 -1.30 1.29"}, "the highest saddle, in r²SCAN": {"on a hop in which": "the guest moves 2.11 Å", "guest's nearest atoms' distances, Å": {"N": [1.77, 1.78], "Ti": [2.14, 2.14]}, "guest's Bader charge, e": 0.76, "guest's Bader volume, Å³": 8.3, "guest's moment, μB": 0.0, "relaxation volume, Å³": 20.5, "atoms around the guest (x y z from it, Å)": "N -1.26 0.00 1.25; N 1.25 0.00 -1.26; Ti 1.51 0.00 1.51; Ti -1.51 0.00 -1.51; N 1.08 2.03 1.08; N 1.09 -2.04 1.09; N -1.09 -2.04 -1.09; N -1.09 2.04 -1.09; Ti 1.10 2.17 -1.11; Ti -1.11 2.17 1.10; Ti 1.10 -2.17 -1.11; Ti -1.11 -2.17 1.10; Ti -1.11 0.00 3.26; Ti 3.26 0.00 -1.11; Ti -3.27 0.00 1.10; Ti 1.10 0.00 -3.27"}, "path": {"about": "Energies here are r²SCAN's with the quicker settings, over form A, which is the lowest with the final ones. These hops can be repeated without end, and each round advances the guest by 2.12 Å along [1 0 0] on average.", "forms": {"A": {"energy, eV": 0.0, "form": "The guest lies off the sites, 1.83 Å from the nearest."}}, "hops": [{"from": "A", "to": "A", "in which": "the guest moves 2.11 Å", "top, eV": 1.32}]}, "run_times": ["r²SCAN relaxation of the perfect supercell, in our DFT code (128 atoms): 56 s on 16 vCPUs (AMD EPYC).", "r²SCAN single points at the full cutoff, on the fine mesh with a search for lower electronic states, and on the coarse mesh, in our DFT code, 3 runs (128 to 129 atoms): 344 to 578 s each on 32 vCPUs (AMD EPYC, Intel Xeon).", "single points in PBEsol, RPBE, optB86b-vdW, in our DFT code, 2 runs (128 to 129 atoms): 128 to 418 s each on 8 vCPUs (AMD EPYC).", "relaxations of a reference crystal or molecule in each functional, in our DFT code, 8 runs (2 atoms): 6 to 15 s each on 8 vCPUs (AMD EPYC).", "a search for forms and paths with the learned potential PET-OMat-S 1.0, which only proposes structures (129 atoms): 876 s on 8 vCPUs (AMD EPYC).", "a stretch of the search for the lowest path, which is many r²SCAN relaxations and elastic bands, in our DFT code (129 atoms): 801 s on 16 vCPUs (AMD EPYC)."]}